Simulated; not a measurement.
{"material": "Pmc2₁ ScAlN₂(100) [wurtzite (11-20)] on P-4m2 InGaSb₂(100) [zincblende (110)]", "family": "junctions of semiconductors and insulators", "design": {"substrate": "InGaSb2", "film": "ScAlN2", "fit": 1}, "method": "One abrupt interface between two stoichiometric slabs in vacuum, at 0 K, with the film strained to the substrate. Indices are on the axes of each space group's standard setting. Each crystal was relaxed beforehand in r²SCAN+rVV10 in VASP. The learned potential PET-MAD ranked its faces and endings, and with D3 chose the arrangement, and but for magnetic metals and some other magnets set the film's thinning and inner displacements and each slab's far face, which DFT holds as they are. r²SCAN+rVV10 in our DFT code (PAW, 480 eV, dipole correction) relaxed up to 6 Å on each side of the interface, and the same atoms of each slab alone, for up to three pairs of endings. The values are those of the pair with the highest work of separation less the cost of its two cuts, which is the potential's less what the bare slabs gain in DFT. Band edges are those of the unstrained bulk crystals in HSE06, plus any spin–orbit shift from r²SCAN in VASP, lined up by the atoms' potentials in each slab's middle, and followed to the interface along any field there.", "check_against_measurements": {"summary": "The valence offsets were compared with published measurements on 103 pairs, whatever face was measured, and the conduction offsets on 40, many of them derived from measured gaps. They were 0.91 and 0.93 eV off (root mean square). Half of the valence offsets were within 0.38 eV, but 19 missed by over 1 eV, and the worst by 3.9 eV. Sorted afterwards, those with a face that is said to be made neutral by a partly filled plane, or with a warning of a field, did no better than predicting no change, and those with a gap of over 6 eV were about 1.2 eV off. The work and the dipole are unchecked. About a fifth of the library was added after this comparison: most of its magnets, ordered alloys and semimetals, every crystal of over 24 atoms, and those with Pr, Nd or a noble gas.", "properties": {"valence offset": {"bar": "missed, with a mean error in a change of 0.92 eV, against a bar of 0.35 and 1.76 for predicting no change", "least_change_taken_as_resolved": "0.95 eV"}, "conduction offset": {"bar": "missed, with a mean error in a change of 0.70 eV, against a bar of 0.35 and 1.42 for predicting no change", "least_change_taken_as_resolved": "0.95 eV"}}}, "warnings": ["Under this face, InGaSb₂'s ordered cell has planes with unlike shares of In and Ga, where a random alloy's are alike. So its bare levels and the values belong to this ordering and ending, and needn't be the alloy's.", "Under this face, ScAlN₂'s ordered cell has planes with unlike shares of Sc and Al, where a random alloy's are alike. So its bare levels and the values belong to this ordering and ending, and needn't be the alloy's.", "InGaSb₂ is a small ordered cell, which stands for a crystal whose mixed atoms are usually disordered. Its gap and band edges may differ from a random one's by a few tenths of an eV.", "ScAlN₂ is a small ordered cell, which stands for a crystal whose mixed atoms are usually disordered. Its gap and band edges may differ from a random one's by a few tenths of an eV.", "Nothing tests how far the two crystals would react in time, or whether this interface could be grown. Other faces, endings or oxygen contents can give very different values."], "caution": "Some of these results are doubtful; see the notes after them.", "substrate": {"formula": "InGaSb2", "space_group": "P-4m2", "lattice_lengths_A": [4.445, 4.445, 6.388], "face": "(100)", "cells_in_the_ending": 1, "outer_planes_before_relaxing": "GaSb, InSb at 2.2 Å", "on_the_relaxed_bare_face": "each element's outermost atom lies at a depth of 0.0 Å for Sb, 0.9 Å for Ga and 2.4 Å for In", "hse06_gap_eV": 0.11, "r2scan_rvv10_gap_without_spin_orbit_coupling_eV": 0.06, "spin_orbit_coupling_included": true, "bare_ionisation_energy_eV": 4.59, "bare_electron_affinity_eV": 4.47}, "film": {"formula": "ScAlN2", "space_group": "Pmc2_1", "lattice_lengths_A": [3.322, 5.916, 4.934], "face": "(100)", "cells_in_the_ending": 1, "outer_planes_before_relaxing": "Al₂N₂, Sc₂N₂ at 1.7 Å", "on_the_relaxed_bare_face": "each element's outermost atom lies at a depth of 0.0 Å for N, 0.3 Å for Al and 1.7 Å for Sc", "note": "The lattice lengths are the unstrained crystal's, and the bare levels the strained film's.", "hse06_gap_eV": 4.21, "r2scan_rvv10_gap_without_spin_orbit_coupling_eV": 3.37, "spin_orbit_coupling_included": false, "bare_ionisation_energy_eV": 6.84, "bare_electron_affinity_eV": 2.63}, "fit": "4 cells of ScAlN₂(100) on 4 of InGaSb₂(100), with [01-1] along [011], in 113.6 Å² and 272 atoms; the film is strained by +1.4% and −4.1% in the plane and +1.6% along its normal", "values": {"valence_offset_eV": -2.44, "conduction_offset_eV": 1.66, "work_of_separation_J_per_m2": 0.83, "shortest_distance_across_A": 1.91, "interface_dipole_eV": -0.18, "alignment": "straddling (type I), with the lower conduction edge in InGaSb₂ and the higher valence edge in InGaSb₂"}, "standard_errors": {}, "definitions": {"valence_offset_eV": "The film's valence edge less the substrate's.", "conduction_offset_eV": "The film's conduction edge less the substrate's.", "work_of_separation_J_per_m2": "The energy to part the interface into two relaxed slabs, with the film still strained.", "shortest_distance_across_A": "The shortest distance between an atom of the substrate and one of the film.", "interface_dipole_eV": "How far joining raises the film's levels against the substrate's, from where a common vacuum level puts them."}, "search": ["the learned potential PET-MAD, with D3's dispersion, relaxed 64 placings of 4 pairs of endings, and has a work of separation of 0.84 J/m² for this one", "InGaSb₂ ends, before relaxing and in one cell of its face, in GaSb, InSb at 2.2 Å", "ScAlN₂ ends, before relaxing and in one cell of its face, in Al₂N₂, Sc₂N₂ at 1.7 Å", "InGaSb₂'s indices are on its ordered cell's axes, and its (100) is the (110) face of its parent zincblende", "ScAlN₂'s indices are on its ordered cell's axes, and its (100) is the (11-20) face of its parent wurtzite"], "other_endings": ["in the same DFT with InGaSb₂ ending in InSb, GaSb at 2.2 Å and ScAlN₂ ending in Sc₂N₂, Al₂N₂ at 1.7 Å, which ranks 0.04 J/m² behind: valence offset −1.53 eV, conduction offset +2.57 eV, dipole −2.04 eV and work of separation 0.80 J/m², with a bare ionisation energy of 4.44 eV for InGaSb₂, a bare ionisation energy of 3.92 eV for ScAlN₂ and N–Sb nearest across (its joined cell's furthest atom, of N, moved 0.83 Å; less sure, for states deep in a bare slab's gap)", "in the same DFT with ScAlN₂ ending in Sc₂N₂, Al₂N₂ at 1.7 Å, which ranks 0.13 J/m² behind: valence offset −2.13 eV, conduction offset +1.97 eV, dipole −2.79 eV and work of separation 0.71 J/m², with a bare ionisation energy of 3.92 eV for ScAlN₂ and N–Ga nearest across (its joined cell's furthest atom, of Sc, moved 0.73 Å; less sure, for next to no gap in the joined cell and states deep in a bare slab's gap)"], "bonding": "shortest distance across 1.91 Å (N–Ga, the film's atom first); contacts within 1.17 times their covalent radii and 0.7 Å of both atoms' shortest: N–Ga 2.6 per nm² at 1.91–2.04 Å, N–Sb 0.9 per nm² at 2.16 Å, Al–Ga 0.9 per nm² at 2.61 Å, Al–Sb 3.5 per nm² at 2.61–2.89 Å", "structure": {"cell_A": [[4.445, 6.388, 0.0], [-13.334, 6.388, 0.0], [0.0, 0.0, 53.76]], "symbols": "In Sb Ga Sb In Sb Ga Sb In Sb Ga Sb In Sb Ga Sb In Sb Ga Sb In Sb Ga Sb In Sb Ga Sb In Sb Ga Sb In Sb Ga Sb In Sb Ga Sb In Sb Ga Sb In Sb Ga Sb In Sb Ga Sb In Sb Ga Sb In Sb Ga Sb In Sb Ga Sb In Sb Ga Sb In Sb Ga Sb In Sb Ga Sb In Sb Ga Sb Sc Sc N N Al Al N N Sc Sc N N Al Al N N Sc Sc N N Al Al N N Sc Sc N N Al Al N N Sc Sc N N Al Al N N Sc Sc N N Al Al N N Sc Sc N N Al Al N N Sc Sc N N Al Al N N Sc Sc N N Al Al N N Sc Sc N N Al Al N N Sc Sc N N Al Al N N Sc Sc N N Al Al N N Sc Sc N N Al Al N N Sc Sc N N Al Al N N Sc Sc N N Al Al N N Sc Sc N N Al Al N N Sc Sc N N Al Al N N Sc Sc N N Al Al N N Sc Sc N N Al Al N N Sc Sc N N Al Al N N Sc Sc N N Al Al N N Sc Sc N N Al Al N N Sc Sc N N Al Al N N Sc Sc N N Al Al N N", "substrate_atoms": 80, "positions_from_the_learned_potential_A": [[-8.9, 5.94, 7.26], [-6.67, 10.85, 6.51], [-6.66, 9.63, 8.89], [-8.89, 8.14, 8.95], [-8.89, 6.39, 11.17], [-6.67, 11.07, 11.17], [-6.67, 9.58, 13.39], [-8.89, 8.1, 13.39], [-8.89, 6.39, 15.61], [-6.67, 11.07, 15.61], [-6.67, 9.58, 17.83], [-8.89, 8.1, 17.83], [-8.89, 6.39, 20.05], [-6.67, 11.07, 20.05], [-6.67, 9.5, 22.21], [-8.88, 8.03, 22.35], [-8.82, 6.06, 24.43], [-6.8, 11.15, 24.28], [-6.96, 10.21, 26.73], [-8.58, 8.0, 26.44], [-4.45, 5.94, 7.26], [-6.67, 4.46, 6.51], [-6.66, 3.25, 8.89], [-4.44, 8.14, 8.95], [-4.44, 6.39, 11.17], [-6.67, 4.68, 11.17], [-6.67, 3.19, 13.39], [-4.44, 8.1, 13.39], [-4.44, 6.39, 15.61], [-6.67, 4.68, 15.61], [-6.67, 3.19, 17.83], [-4.44, 8.1, 17.83], [-4.44, 6.39, 20.05], [-6.67, 4.68, 20.05], [-2.22, 9.54, 22.28], [-4.44, 8.04, 22.29], [-4.67, 6.38, 24.57], [-6.62, 4.4, 24.62], [-2.54, 8.94, 26.66], [-5.1, 8.34, 26.44], [-8.9, 12.33, 7.26], [2.22, 4.46, 6.51], [2.23, 3.25, 8.89], [0.0, 1.75, 8.95], [0.0, 0.0, 11.17], [2.22, 4.68, 11.17], [2.22, 3.19, 13.39], [-0.0, 1.71, 13.39], [0.0, 0.0, 15.61], [2.22, 4.68, 15.61], [2.22, 3.19, 17.83], [-0.0, 1.71, 17.83], [0.0, 0.0, 20.05], [2.22, 4.68, 20.05], [-11.05, 9.62, 22.3], [-0.0, 1.85, 22.16], [-0.06, 0.11, 24.28], [2.29, 4.69, 24.53], [-10.78, 9.38, 26.63], [0.27, 1.76, 26.49], [-0.01, 5.94, 7.26], [-2.23, 4.46, 6.51], [-2.22, 3.25, 8.89], [0.0, 8.14, 8.95], [0.0, 6.39, 11.17], [-2.22, 4.68, 11.17], [-2.22, 3.19, 13.39], [0.0, 8.1, 13.39], [0.0, 6.39, 15.61], [-2.22, 4.68, 15.61], [-2.22, 3.19, 17.83], [0.0, 8.1, 17.83], [0.0, 6.39, 20.05], [-2.22, 4.68, 20.05], [-2.24, 3.27, 22.3], [0.04, 8.11, 22.28], [0.11, 6.46, 24.53], [-2.25, 4.89, 24.45], [-1.33, 3.74, 26.61], [-0.32, 7.64, 27.01], [1.0, 7.03, 47.24], [-0.39, 4.13, 47.25], [-4.11, 3.37, 47.12], [0.11, 2.06, 47.11], [-3.09, 3.22, 45.54], [-1.8, 6.17, 45.54], [-2.55, 1.41, 45.57], [-1.51, 4.28, 45.58], [1.04, 7.03, 43.85], [-0.38, 4.09, 43.86], [-4.0, 3.35, 43.84], [0.05, 1.95, 43.83], [-3.05, 3.2, 42.17], [-1.81, 6.12, 42.17], [-2.54, 1.41, 42.17], [-1.5, 4.25, 42.17], [1.05, 7.02, 40.48], [-0.37, 4.07, 40.49], [-3.99, 3.35, 40.48], [0.06, 1.93, 40.49], [-3.05, 3.2, 38.8], [-1.81, 6.12, 38.8], [-2.54, 1.41, 38.8], [-1.5, 4.25, 38.8], [1.05, 7.02, 37.11], [-0.37, 4.07, 37.11], [-3.99, 3.35, 37.11], [0.06, 1.93, 37.11], [-3.05, 3.2, 35.42], [-1.81, 6.12, 35.42], [-2.54, 1.41, 35.42], [-1.5, 4.25, 35.42], [1.05, 7.02, 33.74], [-0.37, 4.07, 33.74], [-3.99, 3.35, 33.74], [0.06, 1.93, 33.74], [-3.06, 3.15, 32.09], [-1.86, 6.06, 32.08], [-2.53, 1.39, 32.08], [-1.52, 4.2, 32.03], [0.94, 6.93, 30.52], [-0.45, 4.07, 30.3], [-3.99, 3.12, 30.35], [0.12, 1.99, 30.44], [-3.0, 2.7, 28.8], [-1.93, 5.95, 28.7], [2.12, 7.29, 28.88], [-1.68, 4.05, 28.46], [-5.66, 10.22, 47.24], [-7.06, 7.32, 47.25], [-10.77, 6.57, 47.12], [-6.56, 5.25, 47.11], [-9.75, 6.41, 45.54], [-8.46, 9.36, 45.54], [-9.22, 4.6, 45.57], [-8.18, 7.47, 45.58], [-5.63, 10.22, 43.85], [-7.05, 7.28, 43.86], [-10.66, 6.54, 43.84], [-6.61, 5.14, 43.83], [-9.72, 6.4, 42.17], [-8.48, 9.31, 42.17], [-9.21, 4.61, 42.17], [-8.17, 7.44, 42.17], [-5.62, 10.21, 40.48], [-7.04, 7.27, 40.49], [-10.66, 6.54, 40.48], [-6.6, 5.12, 40.49], [-9.72, 6.4, 38.8], [-8.48, 9.31, 38.8], [-9.21, 4.61, 38.8], [-8.17, 7.44, 38.8], [-5.62, 10.21, 37.11], [-7.04, 7.27, 37.11], [-10.66, 6.54, 37.11], [-6.6, 5.12, 37.11], [-9.72, 6.4, 35.42], [-8.48, 9.31, 35.42], [-9.21, 4.61, 35.42], [-8.17, 7.44, 35.42], [-5.62, 10.21, 33.74], [-7.04, 7.27, 33.74], [-10.66, 6.54, 33.74], [-6.6, 5.12, 33.74], [-9.67, 6.46, 32.09], [-8.46, 9.33, 32.09], [-9.21, 4.64, 32.0], [-8.1, 7.48, 31.99], [-5.61, 10.27, 30.29], [-7.06, 7.5, 30.23], [-10.62, 6.79, 30.46], [-6.62, 5.3, 30.38], [-9.58, 6.56, 29.0], [-8.64, 10.01, 28.78], [-9.23, 4.87, 28.64], [-8.45, 7.93, 28.57], [-11.22, 8.63, 47.24], [-8.17, 12.11, 47.25], [1.45, 4.97, 47.12], [-7.67, 10.04, 47.11], [2.47, 4.81, 45.54], [-0.69, 1.38, 45.54], [-10.33, 9.39, 45.57], [4.05, 5.87, 45.58], [-11.18, 8.62, 43.85], [-8.16, 12.07, 43.86], [1.56, 4.95, 43.84], [-7.73, 9.93, 43.83], [2.51, 4.8, 42.17], [-0.7, 1.32, 42.17], [-10.32, 9.4, 42.17], [4.06, 5.84, 42.17], [-11.17, 8.62, 40.48], [-8.15, 12.06, 40.49], [1.56, 4.95, 40.48], [-7.71, 9.92, 40.49], [2.51, 4.8, 38.8], [-0.7, 1.32, 38.8], [-10.32, 9.4, 38.8], [4.06, 5.84, 38.8], [-11.17, 8.62, 37.11], [-8.15, 12.06, 37.11], [1.56, 4.95, 37.11], [-7.71, 9.92, 37.11], [2.51, 4.8, 35.42], [-0.7, 1.32, 35.42], [-10.32, 9.4, 35.42], [4.06, 5.84, 35.42], [-11.17, 8.62, 33.74], [-8.15, 12.06, 33.74], [1.56, 4.95, 33.74], [-7.71, 9.92, 33.74], [2.52, 4.8, 32.13], [-0.69, 1.35, 32.09], [-10.3, 9.41, 32.03], [4.04, 5.88, 32.09], [-11.17, 8.86, 30.25], [-7.98, 12.12, 30.58], [1.47, 4.91, 30.53], [-7.68, 9.99, 30.47], [2.54, 5.3, 29.0], [-0.49, 1.08, 28.9], [-10.56, 9.93, 28.43], [-8.99, 12.04, 28.89], [-4.55, 5.43, 47.24], [-1.5, 8.92, 47.25], [-5.22, 8.16, 47.12], [-1.0, 6.85, 47.11], [-4.2, 8.01, 45.54], [-7.35, 4.57, 45.54], [-3.66, 6.2, 45.57], [-2.62, 9.07, 45.58], [-4.52, 5.43, 43.85], [-1.49, 8.88, 43.86], [-5.11, 8.14, 43.84], [-1.06, 6.74, 43.83], [-4.16, 7.99, 42.17], [-7.36, 4.52, 42.17], [-3.65, 6.2, 42.17], [-2.61, 9.04, 42.17], [-4.51, 5.42, 40.48], [-1.48, 8.87, 40.49], [-5.1, 8.14, 40.48], [-1.05, 6.72, 40.49], [-4.16, 7.99, 38.8], [-7.36, 4.52, 38.8], [-3.65, 6.2, 38.8], [-2.61, 9.04, 38.8], [-4.51, 5.42, 37.11], [-1.48, 8.87, 37.11], [-5.1, 8.14, 37.11], [-1.05, 6.72, 37.11], [-4.16, 7.99, 35.42], [-7.36, 4.52, 35.42], [-3.65, 6.2, 35.42], [-2.61, 9.04, 35.42], [-4.51, 5.42, 33.74], [-1.48, 8.87, 33.74], [-5.1, 8.14, 33.74], [-1.05, 6.72, 33.74], [-4.16, 7.99, 32.06], [-7.35, 4.55, 32.05], [-3.7, 6.17, 32.0], [-2.58, 9.05, 31.97], [-4.5, 5.31, 30.27], [-1.5, 8.69, 30.27], [-5.12, 8.24, 30.41], [-1.13, 6.53, 30.36], [-4.14, 7.94, 28.85], [-7.54, 4.5, 29.03], [-3.69, 6.2, 28.69], [-2.69, 9.18, 28.64]], "relaxed_positions_A": [[-8.9, 5.94, 7.26], [-6.67, 10.85, 6.51], [-6.66, 9.63, 8.89], [-8.89, 8.14, 8.95], [-8.89, 6.39, 11.17], [-6.67, 11.07, 11.17], [-6.67, 9.58, 13.39], [-8.89, 8.1, 13.39], [-8.89, 6.39, 15.61], [-6.67, 11.07, 15.61], [-6.67, 9.58, 17.83], [-8.89, 8.1, 17.83], [-8.89, 6.39, 20.05], [-6.67, 11.07, 20.05], [-6.68, 9.51, 22.21], [-8.88, 8.02, 22.36], [-8.85, 6.05, 24.42], [-6.81, 11.12, 24.29], [-6.95, 10.21, 26.75], [-8.59, 8.03, 26.4], [-4.45, 5.94, 7.26], [-6.67, 4.46, 6.51], [-6.66, 3.25, 8.89], [-4.44, 8.14, 8.95], [-4.44, 6.39, 11.17], [-6.67, 4.68, 11.17], [-6.67, 3.19, 13.39], [-4.44, 8.1, 13.39], [-4.44, 6.39, 15.61], [-6.67, 4.68, 15.61], [-6.67, 3.19, 17.83], [-4.44, 8.1, 17.83], [-4.44, 6.39, 20.05], [-6.67, 4.68, 20.05], [-2.23, 9.53, 22.28], [-4.46, 8.03, 22.29], [-4.66, 6.37, 24.56], [-6.64, 4.41, 24.61], [-2.56, 8.98, 26.63], [-5.1, 8.33, 26.44], [-8.9, 12.33, 7.26], [2.22, 4.46, 6.51], [2.23, 3.25, 8.89], [0.0, 1.75, 8.95], [0.0, 0.0, 11.17], [2.22, 4.68, 11.17], [2.22, 3.19, 13.39], [0.0, 1.71, 13.39], [0.0, 0.0, 15.61], [2.22, 4.68, 15.61], [2.22, 3.19, 17.83], [0.0, 1.71, 17.83], [0.0, 0.0, 20.05], [2.22, 4.68, 20.05], [-11.05, 9.62, 22.3], [-0.0, 1.86, 22.16], [-0.04, 0.09, 24.25], [2.29, 4.7, 24.53], [-10.78, 9.41, 26.63], [0.3, 1.74, 26.48], [-0.01, 5.94, 7.26], [-2.23, 4.46, 6.51], [-2.22, 3.25, 8.89], [0.0, 8.14, 8.95], [0.0, 6.39, 11.17], [-2.22, 4.68, 11.17], [-2.22, 3.19, 13.39], [0.0, 8.1, 13.39], [0.0, 6.39, 15.61], [-2.22, 4.68, 15.61], [-2.22, 3.19, 17.83], [0.0, 8.1, 17.83], [0.0, 6.39, 20.05], [-2.22, 4.68, 20.05], [-2.24, 3.27, 22.3], [0.04, 8.11, 22.28], [0.11, 6.45, 24.52], [-2.26, 4.88, 24.46], [-1.34, 3.7, 26.59], [-0.36, 7.66, 27.0], [1.0, 7.03, 47.24], [-0.39, 4.13, 47.26], [-4.11, 3.37, 47.13], [0.11, 2.06, 47.12], [-3.09, 3.22, 45.55], [-1.8, 6.17, 45.54], [-2.55, 1.41, 45.58], [-1.51, 4.28, 45.59], [1.04, 7.03, 43.86], [-0.38, 4.09, 43.87], [-4.0, 3.35, 43.84], [0.05, 1.95, 43.84], [-3.05, 3.2, 42.18], [-1.81, 6.12, 42.18], [-2.54, 1.42, 42.18], [-1.5, 4.25, 42.18], [1.05, 7.02, 40.49], [-0.38, 4.08, 40.49], [-3.99, 3.35, 40.49], [0.06, 1.93, 40.49], [-3.05, 3.2, 38.8], [-1.81, 6.12, 38.8], [-2.54, 1.42, 38.8], [-1.5, 4.25, 38.8], [1.05, 7.02, 37.12], [-0.38, 4.08, 37.12], [-3.99, 3.35, 37.12], [0.06, 1.93, 37.12], [-3.05, 3.2, 35.43], [-1.81, 6.12, 35.43], [-2.54, 1.42, 35.43], [-1.5, 4.25, 35.43], [1.05, 7.02, 33.74], [-0.38, 4.08, 33.74], [-3.99, 3.35, 33.74], [0.06, 1.93, 33.74], [-3.06, 3.15, 32.08], [-1.86, 6.05, 32.07], [-2.53, 1.38, 32.1], [-1.51, 4.19, 32.03], [0.95, 6.93, 30.53], [-0.45, 4.05, 30.3], [-3.99, 3.11, 30.36], [0.13, 1.98, 30.45], [-3.01, 2.68, 28.78], [-1.91, 5.94, 28.7], [2.13, 7.28, 28.9], [-1.67, 4.03, 28.46], [-5.67, 10.22, 47.24], [-7.06, 7.32, 47.26], [-10.78, 6.57, 47.13], [-6.56, 5.25, 47.12], [-9.76, 6.41, 45.55], [-8.47, 9.36, 45.54], [-9.22, 4.61, 45.58], [-8.18, 7.47, 45.59], [-5.63, 10.22, 43.86], [-7.05, 7.28, 43.87], [-10.67, 6.55, 43.84], [-6.62, 5.14, 43.84], [-9.72, 6.4, 42.18], [-8.48, 9.31, 42.18], [-9.21, 4.61, 42.18], [-8.17, 7.44, 42.18], [-5.62, 10.22, 40.49], [-7.04, 7.27, 40.49], [-10.66, 6.55, 40.49], [-6.6, 5.13, 40.49], [-9.72, 6.4, 38.8], [-8.48, 9.31, 38.8], [-9.21, 4.61, 38.8], [-8.17, 7.44, 38.8], [-5.62, 10.22, 37.12], [-7.04, 7.27, 37.12], [-10.66, 6.55, 37.12], [-6.6, 5.13, 37.12], [-9.72, 6.4, 35.43], [-8.48, 9.31, 35.43], [-9.21, 4.61, 35.43], [-8.17, 7.44, 35.43], [-5.62, 10.22, 33.74], [-7.04, 7.27, 33.74], [-10.66, 6.55, 33.74], [-6.6, 5.13, 33.74], [-9.66, 6.45, 32.08], [-8.46, 9.32, 32.09], [-9.21, 4.63, 32.02], [-8.09, 7.47, 32.01], [-5.61, 10.27, 30.27], [-7.07, 7.5, 30.21], [-10.61, 6.78, 30.45], [-6.62, 5.3, 30.39], [-9.6, 6.57, 28.95], [-8.61, 10.03, 28.76], [-9.22, 4.88, 28.63], [-8.45, 7.94, 28.56], [-11.22, 8.63, 47.24], [-8.17, 12.11, 47.26], [1.45, 4.97, 47.13], [-7.67, 10.04, 47.12], [2.47, 4.82, 45.55], [-0.69, 1.38, 45.54], [-10.33, 9.4, 45.58], [4.04, 5.87, 45.59], [-11.18, 8.62, 43.86], [-8.16, 12.07, 43.87], [1.56, 4.95, 43.84], [-7.73, 9.93, 43.84], [2.5, 4.8, 42.18], [-0.7, 1.33, 42.18], [-10.32, 9.4, 42.18], [4.05, 5.85, 42.18], [-11.18, 8.62, 40.49], [-8.15, 12.06, 40.49], [1.56, 4.95, 40.49], [-7.72, 9.92, 40.49], [2.5, 4.8, 38.8], [-0.7, 1.33, 38.8], [-10.32, 9.4, 38.8], [4.05, 5.85, 38.8], [-11.18, 8.62, 37.12], [-8.15, 12.06, 37.12], [1.56, 4.95, 37.12], [-7.72, 9.92, 37.12], [2.5, 4.8, 35.43], [-0.7, 1.33, 35.43], [-10.32, 9.4, 35.43], [4.05, 5.85, 35.43], [-11.18, 8.62, 33.74], [-8.15, 12.06, 33.74], [1.56, 4.95, 33.74], [-7.72, 9.92, 33.74], [2.52, 4.79, 32.13], [-0.69, 1.35, 32.09], [-10.3, 9.4, 32.04], [4.03, 5.87, 32.11], [-11.15, 8.85, 30.24], [-7.98, 12.13, 30.58], [1.48, 4.9, 30.54], [-7.68, 10.0, 30.49], [2.54, 5.3, 28.99], [-0.48, 1.07, 28.89], [-10.55, 9.93, 28.45], [-8.99, 12.03, 28.91], [-4.55, 5.43, 47.24], [-1.5, 8.92, 47.26], [-5.22, 8.17, 47.13], [-1.0, 6.85, 47.12], [-4.2, 8.01, 45.55], [-7.36, 4.57, 45.54], [-3.67, 6.2, 45.58], [-2.62, 9.07, 45.59], [-4.52, 5.43, 43.86], [-1.5, 8.88, 43.87], [-5.11, 8.14, 43.84], [-1.06, 6.74, 43.84], [-4.16, 8.0, 42.18], [-7.37, 4.52, 42.18], [-3.66, 6.21, 42.18], [-2.61, 9.04, 42.18], [-4.51, 5.42, 40.49], [-1.49, 8.87, 40.49], [-5.1, 8.14, 40.49], [-1.05, 6.72, 40.49], [-4.16, 8.0, 38.8], [-7.37, 4.52, 38.8], [-3.66, 6.21, 38.8], [-2.61, 9.04, 38.8], [-4.51, 5.42, 37.12], [-1.49, 8.87, 37.12], [-5.1, 8.14, 37.12], [-1.05, 6.72, 37.12], [-4.16, 8.0, 35.43], [-7.37, 4.52, 35.43], [-3.66, 6.21, 35.43], [-2.61, 9.04, 35.43], [-4.51, 5.42, 33.74], [-1.49, 8.87, 33.74], [-5.1, 8.14, 33.74], [-1.05, 6.72, 33.74], [-4.16, 7.98, 32.05], [-7.35, 4.54, 32.04], [-3.7, 6.16, 32.02], [-2.58, 9.04, 31.99], [-4.5, 5.3, 30.29], [-1.5, 8.69, 30.26], [-5.13, 8.23, 30.42], [-1.12, 6.54, 30.37], [-4.15, 7.93, 28.83], [-7.52, 4.52, 29.0], [-3.66, 6.2, 28.75], [-2.7, 9.18, 28.66]], "largest_force_eV_per_A": 0.042}, "notes_on_the_results": {"warnings": ["r²SCAN inverts InGaSb₂'s bands, at least with spin–orbit coupling, so its shifts are those of its p and s levels at Γ, which were told apart once beforehand. Its edges are less sure for that."]}, "run_times": ["structure search with the learned potential PET-MAD and D3 (272 atoms): 1,013 s on 16 vCPUs (AMD EPYC).", "r²SCAN+rVV10 potentials and edges of a bulk crystal in our DFT code, 2 runs (4 to 8 atoms): 4 s each on 16 vCPUs (AMD EPYC).", "HSE06 band edges of a bulk crystal in our DFT code, 2 runs (4 to 8 atoms): 5 to 6 s each on 16 vCPUs (AMD EPYC).", "r²SCAN+rVV10 relaxation of a slab in our DFT code, 7 runs (80 to 272 atoms): 65 to 1,811 s each on 16 vCPUs (AMD EPYC, Intel Xeon).", "r²SCAN+rVV10 single point of a slab in our DFT code, 3 runs (272 atoms): 254 to 442 s each on 60 vCPUs (AMD EPYC, Intel Xeon).", "r²SCAN+rVV10 single point of a slab in our DFT code, 4 runs (80 to 192 atoms): 83 to 130 s each on 16 vCPUs (AMD EPYC)."]}